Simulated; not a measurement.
{"material": "A monolayer of AgAlP₂Se₆, of CuInP₂S₆'s type, with 180° walls", "method": "Plane-wave PAW DFT in VASP, with static nuclei and no spin or spin–orbit coupling, for a free-standing layer. The layer's type of structure is assumed, and it may never have been made in that form. The FFT grids are set by hand, so that compared runs share them, and VASP warns wherever one is under its accurate size.", "definitions": "The cell is hexagonal, with 10 atoms. The polar shift is the height of the mobile ion (Cu or Ag) over the middle of the chalcogens' two planes.", "known_errors": ["These walls weren't checked against measurements. Their energy follows the depth of the polar well, which differs widely between the methods."], "notes_on_the_results": {"doubts": ["No result for r²SCAN+rVV10: The layer has no polar well, and so no wall.", "No result for PBEsol: The layer has no polar well, and so no wall.", "No result for LDA: The layer has no polar well, and so no wall."]}, "run_times": ["r²SCAN+rVV10 relaxation in VASP, 2 runs (10 atoms): 256 to 1,719 s each on 16 vCPUs (AMD EPYC, Intel Xeon).", "r²SCAN+rVV10 relaxation in VASP (10 atoms): 155 s on 8 vCPUs (Intel Xeon).", "PBEsol relaxation in VASP, 2 runs (10 atoms): 62 to 1,189 s each on 8 vCPUs (AMD EPYC).", "LDA relaxation in VASP, 2 runs (10 atoms): 50 to 1,142 s each on 8 vCPUs (AMD EPYC)."]}